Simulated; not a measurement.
{"property": "how strain changes a point defect's energies", "host": "wurtzite AlN", "formula": "AlN", "defect": "Cd on a site of Al", "symbol": "Cd_Al", "method": "Plane-wave PAW DFT, in a supercell of 300 sites with one k-point at Γ, Gaussian smearing of 0.01 eV and no symmetry, at 0 K and without vibrations, dispersion or spin–orbit coupling. Each charge starts from its own lowest site, structure and spin, which a search of many sites, rebonded shapes and random moves had found in r²SCAN and HSE06, without strain and with an older build. HSE06 relaxed the atoms to 0.005 eV/Å without strain, and to 0.01 at each strain of the series. DD-r²SCAN and r²SCAN each moved the atoms again, without strain. Each method has its own lattice and elastic constants, and its cutoff's middle is 510 eV in HSE06, 570 eV in DD-r²SCAN and 570 eV in r²SCAN. DD-r²SCAN is a dielectric-dependent global hybrid on r²SCAN, whose 23.6% of exact exchange is the inverse of r²SCAN's optical permittivity. G₀W₀ gives only the slope of the host's gap, on r²SCAN's orbitals and lattice and among 6×6×2 k-points, and warned that its gap or screening isn't converged. Each relaxed cell was searched for lower electronic states, with an open shell's net spin held. A strained one starts from the unstrained structure and magnetic order, so another form may come lower under strain. Dipoles come from the stress less the perfect supercell's, averaged over the defect's own symmetry. Charged formation energies have Kumagai and Oba's correction, with r²SCAN's static permittivity and its slope in the strain. Their dipoles take the band edge's own slope, in place of the program's estimated offset.", "known_error": "Against measurements, and as a share of their mean size, HSE06 missed the volumes of 12 dopants in Si, Ge, GaAs and diamond by 20% on average, the pressure shifts of 16 levels in Si, Ge, GaAs and InP by 19%, and the traceless dipoles of 6 defects in Si and diamond by 26%, with every clear sign right. Most of those levels' shifts are largely the band's own. No other host was checked, and so no oxide or nitride.", "definitions": "Strain and stress are positive in tension. The conventional cell's a lies along x and its b in the plane of x and y, and tensors are listed as xx, yy, zz, yz, xz and xy. The elastic dipole is minus the formation energy's slope in the strain, with the atoms' chemical potentials fixed. The relaxation volume is that energy's slope in the pressure, where 1 Å³ is 6.24 meV/GPa. It's the crystal's change of volume at a fixed number of sites. An atom's listed neighbours are only its nearest, and may leave out bonds that are over about a tenth longer. A charged defect's values depend on where its electrons go, and have the Fermi level tied to the valence band's top unless they name the conduction band. Where a strain splits either edge, dipoles and slopes take its mean, while the series takes the highest valence state and the lowest conduction one. Under biaxial strain the crystal is a film on the named plane with a free face, and under uniaxial stress a bar along the named direction with free sides, both by linear elasticity. Slopes are for the printed orientation under each equivalent plane or direction. The series takes at each sign the one that lowers the energy most, as if the defect could turn. Each charge is oriented and turned by itself, so the difference of two charges' printed slopes needn't be a level's. The values hold only for the printed form and its copies under the host's symmetry. Any form on an unlike site or along an unlike bond (basal instead of along c, or the reverse) wasn't strained, though it can lie close in energy and have slopes of the other sign.", "notes": [], "host_crystal": {"space_group": "P6_3mc", "a_b_c_Å": {"HSE06": [3.105, 3.105, 4.968], "DD-r²SCAN": [3.094, 3.094, 4.951], "r²SCAN": [3.107, 3.107, 4.979]}, "volume_per_atom_Å3": {"HSE06": 10.37, "DD-r²SCAN": 10.26, "r²SCAN": 10.41}, "bulk_modulus_GPa": {"HSE06": 212, "DD-r²SCAN": 220, "r²SCAN": 210}, "elastic_constants_in_HSE06_GPa": {"C11": 406, "C12": 140, "C13": 110, "C33": 381, "C44": 123, "C66": 133}, "band_gap_eV": {"HSE06": 5.62, "DD-r²SCAN": 6.79, "r²SCAN": 4.91}, "gap_under_pressure_meV_per_GPa": {"HSE06": 43.7, "DD-r²SCAN": 43.8, "r²SCAN": 42.1, "G₀W₀": 47.5}, "dipole_to_add_per_unit_charge_for_the_conduction_band_in_HSE06_eV": [12.2, 12.2, 4.4, 0.0, 0.0, 0.0]}, "states": [{"charge": 1, "net_spin_μB": 2, "structure_in_HSE06": {"point_group_within_0.04_Å": "m", "in_words": "One Cd has 4 N at 2.09 to 2.23 Å, and lies on a site of Al, which in the perfect crystal has 4 neighbours at a mean 1.89 Å. The largest moments, in μB, are 0.49 on N, 0.47 on N, 0.16 on Cd and 0.16 on N.", "nearest_atoms_Å": ["Cd 0.00 0.00 0.00", "N 1.69 -1.08 -0.57", "N -0.09 2.01 -0.57", "N -1.84 -1.07 -0.60", "N -0.07 -0.04 2.23"]}, "Bader_charges_and_volumes_in_HSE06": "Cd +1.03 e and 14.7 Å³; the perfect host's Al +2.48 e and 3.7 Å³; the perfect host's N -2.48 e and 17.0 Å³", "elastic_dipole_eV": {"HSE06": [9.7, 12.7, 17.4, 0.2, 0.4, -2.6], "DD-r²SCAN": [10.3, 13.4, 18.2, 0.2, 0.4, -2.7], "r²SCAN": [9.5, 12.4, 17.0, 0.2, 0.4, -2.6]}, "relaxation_volume_Å3": {"HSE06": 10.2, "DD-r²SCAN": 10.4, "r²SCAN": 10.1}, "relaxation_volume_with_the_Fermi_level_at_the_conduction_band_Å3": {"HSE06": 17.2, "DD-r²SCAN": 17.4, "r²SCAN": 16.8}, "slopes_of_the_formation_energy": {"meV_per_%_of_biaxial_strain": {"(0 0 1)": {"HSE06": -124, "DD-r²SCAN": -134, "r²SCAN": -125}}, "meV_per_%_of_strain_under_uniaxial_stress": {"[1 0 0], [1 1 0]": {"HSE06": -24, "DD-r²SCAN": -28, "r²SCAN": -26}, "[0 1 0]": {"HSE06": -83, "DD-r²SCAN": -88, "r²SCAN": -83}}}}, {"charge": 0, "net_spin_μB": 1, "structure_in_HSE06": {"point_group_within_0.04_Å": "3m", "in_words": "One Cd has 4 N at 2.12 to 2.25 Å, and lies on a site of Al, which in the perfect crystal has 4 neighbours at a mean 1.89 Å. The largest moments, in μB, are 0.49 on N.", "nearest_atoms_Å": ["Cd 0.00 0.00 0.00", "N 1.77 -1.02 -0.57", "N -1.77 -1.02 -0.57", "N 0.00 2.05 -0.57", "N 0.00 0.00 2.25"]}, "Bader_charges_and_volumes_in_HSE06": "Cd +1.00 e and 14.6 Å³", "elastic_dipole_eV": {"HSE06": [15.2, 15.2, 9.9, 0.0, 0.0, 0.0], "DD-r²SCAN": [15.8, 15.8, 10.6, 0.0, 0.0, 0.0], "r²SCAN": [15.0, 15.0, 9.3, 0.0, 0.0, 0.0]}, "relaxation_volume_Å3": {"HSE06": 10.0, "DD-r²SCAN": 10.1, "r²SCAN": 9.8}, "slopes_of_the_formation_energy": {"meV_per_%_of_biaxial_strain": {"(0 0 1)": {"HSE06": -246, "DD-r²SCAN": -256, "r²SCAN": -249}}, "meV_per_%_of_strain_under_uniaxial_stress": {"[1 0 0], [1 1 0], [0 1 0]": {"HSE06": -87, "DD-r²SCAN": -91, "r²SCAN": -89}}}}, {"charge": -1, "net_spin_μB": 0, "structure_in_HSE06": {"point_group_within_0.1_Å": "3m", "in_words": "One Cd has 4 N at 2.16 to 2.18 Å, and lies on a site of Al, which in the perfect crystal has 4 neighbours at a mean 1.89 Å. The host's other largest moves are N by 0.31 Å.", "nearest_atoms_Å": ["Cd 0.00 0.00 0.00", "N 1.77 -1.02 -0.70", "N -1.77 -1.02 -0.70", "N 0.00 2.04 -0.70", "N 0.00 0.00 2.18"]}, "Bader_charges_and_volumes_in_HSE06": "Cd +0.97 e and 14.7 Å³", "elastic_dipole_eV": {"HSE06": [17.3, 17.3, 7.9, 0.0, 0.0, 0.0], "DD-r²SCAN": [17.9, 17.9, 8.3, 0.0, 0.0, 0.0], "r²SCAN": [17.1, 17.1, 7.7, 0.0, 0.0, 0.0]}, "relaxation_volume_Å3": {"HSE06": 10.4, "DD-r²SCAN": 10.4, "r²SCAN": 10.4}, "relaxation_volume_with_the_Fermi_level_at_the_conduction_band_Å3": {"HSE06": 3.4, "DD-r²SCAN": 3.4, "r²SCAN": 3.6}, "slopes_of_the_formation_energy": {"meV_per_%_of_biaxial_strain": {"(0 0 1)": {"HSE06": -300, "DD-r²SCAN": -311, "r²SCAN": -300}}, "meV_per_%_of_strain_under_uniaxial_stress": {"[1 0 0], [1 1 0], [0 1 0]": {"HSE06": -106, "DD-r²SCAN": -111, "r²SCAN": -107}}}}], "levels": [{"transition": "(+1/0)", "above_the_valence_band_eV": {"HSE06": 0.36, "DD-r²SCAN": 0.82, "r²SCAN": 0.05}, "growth_of_its_distance_from_the_valence_band_meV_per_GPa": {"HSE06": -2, "DD-r²SCAN": -2, "r²SCAN": -2}, "growth_of_its_distance_from_the_conduction_band_meV_per_GPa": {"HSE06": 45, "DD-r²SCAN": 46, "r²SCAN": 44}}, {"transition": "(0/-1)", "above_the_valence_band_eV": {"HSE06": 1.0, "DD-r²SCAN": 1.49, "r²SCAN": 0.66}, "growth_of_its_distance_from_the_valence_band_meV_per_GPa": {"HSE06": 3, "DD-r²SCAN": 2, "r²SCAN": 3}, "growth_of_its_distance_from_the_conduction_band_meV_per_GPa": {"HSE06": 41, "DD-r²SCAN": 42, "r²SCAN": 39}}], "agreement_of_the_methods": "Each of the defect's volumes and slopes has 3 methods. Of the 14 that aren't close to zero, they agree on every sign, and their range is a median 4% of the largest size.", "series_in_HSE06": {"hydrostatic_pressure": {"volume_change_%": [-1.5, 0.0, 1.5], "pressure_GPa": [3.27, 0.0, -3.08], "band_gap_eV": [5.761, 5.623, 5.485], "charge_+1": {"change_in_formation_energy_meV": [206, 0, -201], "the_same_at_the_conduction_band_meV": [344, 0, -338], "mean_distance_from_Cd_to_its_4_nearest_N_Å": [2.142, 2.154, 2.167]}, "charge_0": {"change_in_formation_energy_meV": [200, 0, -196], "mean_distance_from_Cd_to_its_4_nearest_N_Å": [2.144, 2.156, 2.168]}, "charge_-1": {"change_in_formation_energy_meV": [207, 0, -203], "mean_distance_from_Cd_to_its_4_nearest_N_Å": [2.154, 2.164, 2.175]}, "(+1/0)_above_the_valence_band_eV": [0.359, 0.365, 0.37], "(0/-1)_above_the_valence_band_eV": [1.01, 1.003, 0.996]}, "biaxial_strain_on_(0 0 1)": {"strain_%": [-2.0, -1.0, 0.0, 1.0, 2.0], "stress_GPa": [-10.51, -5.05, 0.0, 4.65, 8.92], "volume_change_per_unit_strain": 1.42, "band_gap_eV": [6.014, 5.84, 5.623, 5.405, 5.189], "rise_of_the_valence_top_beyond_its_mean_slope_meV": [28, -2, 0, -4, -15], "charge_+1": {"change_in_formation_energy_meV": [256, 117, 0, -131, -276], "the_same_at_the_conduction_band_meV": [648, 334, 0, -349, -709], "mean_distance_from_Cd_to_its_4_nearest_N_Å": [2.132, 2.143, 2.154, 2.167, 2.18]}, "charge_0": {"change_in_formation_energy_meV": [491, 246, 0, -246, -489], "mean_distance_from_Cd_to_its_4_nearest_N_Å": [2.136, 2.145, 2.156, 2.167, 2.178]}, "charge_-1": {"change_in_formation_energy_meV": [563, 300, 0, -297, -589], "mean_distance_from_Cd_to_its_4_nearest_N_Å": [2.142, 2.153, 2.164, 2.176, 2.189]}, "(+1/0)_above_the_valence_band_eV": [0.6, 0.494, 0.365, 0.25, 0.151], "(0/-1)_above_the_valence_band_eV": [1.075, 1.057, 1.003, 0.951, 0.903]}, "uniaxial_stress_along_[1 0 0]_unless_another_is_named": {"strain_%": [-1.0, 0.0, 1.0], "stress_GPa": [-3.53, 0.0, 3.35], "volume_change_per_unit_strain": 0.51, "band_gap_eV": [5.698, 5.623, 5.544], "charge_+1": {"direction": ["[1 0 0]", null, "[0 1 0]"], "change_in_formation_energy_meV": [6, 0, -85], "the_same_at_the_conduction_band_meV": [81, 0, -164], "mean_distance_from_Cd_to_its_4_nearest_N_Å": [2.147, 2.154, 2.158]}, "charge_0": {"change_in_formation_energy_meV": [86, 0, -89], "mean_distance_from_Cd_to_its_4_nearest_N_Å": [2.152, 2.156, 2.16]}, "charge_-1": {"change_in_formation_energy_meV": [105, 0, -108], "mean_distance_from_Cd_to_its_4_nearest_N_Å": [2.16, 2.164, 2.169]}, "(+1/0)_above_the_valence_band_eV": [0.445, 0.365, 0.361], "(0/-1)_above_the_valence_band_eV": [1.022, 1.003, 0.984]}}, "run_times": ["HSE06 relaxation and search for lower states of the perfect supercell, in the DFT code (300 atoms): 30 s on one H100.", "HSE06 relaxation and search for lower states, in the DFT code, 3 runs (300 atoms): 28 to 45 s each on one H200.", "HSE06 relaxations and searches for lower states under strain of the perfect supercell, in the DFT code, 4 runs (300 atoms): 50 to 97 s each on one H200.", "HSE06 relaxations and searches for lower states under strain, in the DFT code, 3 runs (300 atoms): 190 to 209 s each on one H200.", "DD-r²SCAN relaxation and search for lower states of the perfect supercell, in the DFT code (300 atoms): 43 s on one H200.", "DD-r²SCAN relaxation and search for lower states, in the DFT code, 3 runs (300 atoms): 40 to 47 s each on one H200.", "r²SCAN relaxation and search for lower states of the perfect supercell, in the DFT code (300 atoms): 66 s on 16 vCPUs (AMD EPYC).", "r²SCAN relaxation and search for lower states, in the DFT code, 3 runs (300 atoms): 124 to 406 s each on 16 vCPUs (Intel Xeon)."]}